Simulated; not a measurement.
{"material": "R-3m MgB₉N(10-11) on P2₁/m HfS₃(001)", "family": "junctions of semiconductors and insulators", "design": {"substrate": "HfS3", "film": "MgB9N", "fit": 1}, "method": "One abrupt interface between two stoichiometric slabs in vacuum, at 0 K, with the film strained to the substrate. Indices are on the axes of each space group's standard setting. Each crystal was relaxed beforehand in r²SCAN+rVV10 in VASP. The learned potential PET-MAD ranked its faces and endings, and with D3 chose the arrangement, and but for magnetic metals and some other magnets set the film's thinning and inner displacements and each slab's far face, which DFT holds as they are. r²SCAN+rVV10 in our DFT code (PAW, 480 eV, dipole correction) relaxed up to 6 Å on each side of the interface, and the same atoms of each slab alone, for up to three pairs of endings. The values are those of the pair with the highest work of separation less the cost of its two cuts, which is the potential's less what the bare slabs gain in DFT. Band edges are those of the unstrained bulk crystals in HSE06, plus any spin–orbit shift from r²SCAN in VASP, lined up by the atoms' potentials in each slab's middle, and followed to the interface along any field there.", "check_against_measurements": {"summary": "The valence offsets were compared with published measurements on 103 pairs, whatever face was measured, and the conduction offsets on 40, many of them derived from measured gaps. They were 0.91 and 0.93 eV off (root mean square). Half of the valence offsets were within 0.38 eV, but 19 missed by over 1 eV, and the worst by 3.9 eV. Sorted afterwards, those with a face that is said to be made neutral by a partly filled plane, or with a warning of a field, did no better than predicting no change, and those with a gap of over 6 eV were about 1.2 eV off. The work and the dipole are unchecked. About a fifth of the library was added after this comparison: most of its magnets, ordered alloys and semimetals, every crystal of over 24 atoms, and those with Pr, Nd or a noble gas.", "properties": {"valence offset": {"bar": "missed, with a mean error in a change of 0.92 eV, against a bar of 0.35 and 1.76 for predicting no change", "least_change_taken_as_resolved": "0.95 eV"}, "conduction offset": {"bar": "missed, with a mean error in a change of 0.70 eV, against a bar of 0.35 and 1.42 for predicting no change", "least_change_taken_as_resolved": "0.95 eV"}}}, "known_limit": "Our DFT code often warns that a k-mesh, which is shifted off Γ, lacks the crystal's symmetry. For 107 bulk crystals with that warning, the HSE06 gaps were within 0.1 eV of VASP's. Its effect on the slabs is untested.", "warnings": ["Nothing tests how far the two crystals would react in time, or whether this interface could be grown. Other faces, endings or oxygen contents can give very different values."], "caution": "Some of these results are doubtful; see the notes after them.", "substrate": {"formula": "HfS3", "space_group": "P2_1/m", "lattice_lengths_A": [5.096, 3.591, 8.996], "face": "(001)", "cells_in_the_ending": 1, "outer_planes_before_relaxing": "S₂, Hf at 1.6 Å, S at 2.5 Å", "on_the_relaxed_bare_face": "each element's outermost atom lies at a depth of 0.0 Å for S and 1.6 Å for Hf", "hse06_gap_eV": 1.94, "r2scan_rvv10_gap_without_spin_orbit_coupling_eV": 1.41, "spin_orbit_coupling_included": true, "bare_ionisation_energy_eV": 6.54, "bare_electron_affinity_eV": 4.6}, "film": {"formula": "MgB9N", "space_group": "R-3m", "lattice_lengths_A": [5.476, 5.476, 19.963], "face": "(10-11)", "cells_in_the_ending": 1, "outer_planes_before_relaxing": "MgB₅, B₃N at 0.9 Å, B at 1.0 Å, B₄ at 2.3 Å", "on_the_relaxed_bare_face": "each element's outermost atom lies at a depth of 0.0 Å for B, 0.2 Å for Mg and 0.7 Å for N", "note": "The lattice lengths are the unstrained crystal's, and the bare levels the strained film's.", "hse06_gap_eV": 2.35, "r2scan_rvv10_gap_without_spin_orbit_coupling_eV": 1.86, "spin_orbit_coupling_included": false, "bare_ionisation_energy_eV": 5.72, "bare_electron_affinity_eV": 3.36}, "fit": "2 cells of MgB₉N(10-11) on 4 of HfS₃(001), with [01-1-1] along [010], in 73.2 Å² and 272 atoms; the film is strained by +1.2% and −3.4% in the plane and +0.7% along its normal", "values": {"valence_offset_eV": 0.61, "conduction_offset_eV": 1.02, "work_of_separation_J_per_m2": 1.38, "shortest_distance_across_A": 1.89, "interface_dipole_eV": -0.22, "alignment": "staggered (type II), with the lower conduction edge in HfS₃ and the higher valence edge in MgB₉N"}, "standard_errors": {}, "definitions": {"valence_offset_eV": "The film's valence edge less the substrate's.", "conduction_offset_eV": "The film's conduction edge less the substrate's.", "work_of_separation_J_per_m2": "The energy to part the interface into two relaxed slabs, with the film still strained.", "shortest_distance_across_A": "The shortest distance between an atom of the substrate and one of the film.", "interface_dipole_eV": "How far joining raises the film's levels against the substrate's, from where a common vacuum level puts them."}, "search": ["the learned potential PET-MAD, with D3's dispersion, relaxed 32 placings of 2 pairs of endings, and has a work of separation of 1.59 J/m² for this one", "HfS₃ ends, before relaxing and in one cell of its face, in S₂, Hf at 1.6 Å, S at 2.5 Å", "MgB₉N ends, before relaxing and in one cell of its face, in MgB₅, B₃N at 0.9 Å, B at 1.0 Å, B₄ at 2.3 Å"], "other_endings": ["in the same DFT with MgB₉N ending in B₄, N at 0.3 Å, MgB₅ at 0.9 Å, MgB₅ at 2.5 Å, which ranks 0.50 J/m² behind: valence offset +0.79 eV, conduction offset +1.20 eV, dipole −0.29 eV and work of separation 0.79 J/m², with a bare ionisation energy of 5.46 eV for MgB₉N and B–S nearest across (its joined cell's furthest atom, of S, moved 0.74 Å; less sure, for next to no gap in the joined cell, states deep in a bare slab's gap and the start of a reaction or of mixing)"], "bonding": "shortest distance across 1.89 Å (B–S, the film's atom first); contacts within 1.17 times their covalent radii and 0.7 Å of both atoms' shortest: B–S 10.9 per nm² at 1.89–2.11 Å, Mg–S 2.7 per nm² at 2.38–2.49 Å", "structure": {"cell_A": [[-7.182, 0.0, 0.0], [-3.591, -10.191, 0.0], [0.0, 0.0, 56.0]], "symbols": "S S Hf S S Hf S S S S Hf S S Hf S S S S Hf S S Hf S S S S Hf S S Hf S S S S Hf S S Hf S S S S Hf S S Hf S S S S Hf S S Hf S S S S Hf S S Hf S S S S Hf S S Hf S S S S Hf S S Hf S S S S Hf S S Hf S S S S Hf S S Hf S S B B B B B Mg N B B B B B B B B N Mg B B B B B B B B B B Mg N B B B B B B B B N Mg B B B B B B B B B B Mg N B B B B B B B B N Mg B B B B B B B B B B Mg N B B B B B B B B N Mg B B B B B B B B B B Mg N B B B B B B B B N Mg B B B B B B B B B B Mg N B B B B B B B B N Mg B B B B B B B B B B Mg N B B B B B B B B N Mg B B B B B B B B B B Mg N B B B B B B B B N Mg B B B B B", "substrate_atoms": 96, "positions_from_the_learned_potential_A": [[-6.28, -0.16, 6.66], [-6.29, -3.18, 6.67], [-4.49, -4.22, 8.22], [-4.49, -1.67, 9.12], [-6.29, -4.22, 10.06], [-6.28, -1.67, 10.96], [-4.49, -2.72, 12.51], [-4.49, -0.64, 12.52], [-6.28, -4.07, 15.57], [-6.28, -2.0, 15.58], [-4.49, -3.04, 17.13], [-4.49, -0.49, 18.03], [-6.28, -3.04, 18.98], [-6.28, -0.49, 19.88], [-4.49, -1.54, 21.43], [-4.49, -4.56, 21.44], [-6.28, -2.89, 24.48], [-6.28, -0.82, 24.5], [-4.49, -1.86, 26.04], [-4.53, -4.42, 27.0], [-6.26, -1.87, 27.9], [-6.33, -4.41, 28.81], [-4.46, -0.41, 30.6], [-4.54, -3.49, 30.35], [-2.69, -0.16, 6.66], [-2.7, -3.18, 6.67], [-8.08, -4.22, 8.22], [-0.9, -1.67, 9.12], [-2.69, -4.22, 10.06], [-2.69, -1.67, 10.96], [-8.08, -2.72, 12.51], [-0.9, -0.64, 12.52], [-2.69, -4.07, 15.57], [-2.69, -2.0, 15.58], [-8.08, -3.04, 17.13], [-0.9, -0.49, 18.03], [-2.69, -3.04, 18.98], [-2.69, -0.49, 19.88], [-0.9, -1.54, 21.43], [-8.08, -4.56, 21.44], [-2.69, -2.89, 24.48], [-2.69, -0.82, 24.5], [-0.9, -1.86, 26.04], [-8.11, -4.41, 27.0], [-2.73, -1.83, 27.92], [-2.75, -4.42, 28.84], [-0.85, -0.49, 30.24], [-8.21, -3.24, 30.3], [-6.28, -5.25, 6.66], [-6.29, -8.27, 6.67], [-4.49, -9.31, 8.22], [-4.49, -6.77, 9.12], [-6.29, -9.32, 10.06], [-6.28, -6.77, 10.96], [-4.49, -7.81, 12.51], [-4.49, -5.74, 12.52], [-6.28, -9.17, 15.57], [-6.28, -7.09, 15.58], [-4.49, -8.14, 17.13], [-4.49, -5.59, 18.03], [-6.28, -8.14, 18.98], [-6.28, -5.59, 19.88], [-4.49, -6.63, 21.43], [-4.49, -9.66, 21.44], [-6.28, -7.99, 24.48], [-6.28, -5.92, 24.5], [-4.49, -6.96, 26.04], [-4.51, -9.53, 26.93], [-6.28, -6.98, 27.87], [-6.24, -9.49, 28.85], [-2.67, -5.91, 30.9], [-4.24, -8.54, 30.2], [-2.69, -5.25, 6.66], [-9.88, -8.27, 6.67], [-8.08, -9.31, 8.22], [-8.08, -6.77, 9.12], [-9.88, -9.32, 10.06], [-2.69, -6.77, 10.96], [-8.08, -7.81, 12.51], [-8.08, -5.74, 12.52], [-9.87, -9.17, 15.57], [-2.69, -7.09, 15.58], [-8.08, -8.14, 17.13], [-8.08, -5.59, 18.03], [-9.87, -8.14, 18.98], [-2.69, -5.59, 19.88], [-8.08, -6.63, 21.43], [-8.08, -9.66, 21.44], [-9.87, -7.99, 24.48], [-2.69, -5.92, 24.5], [-8.08, -6.96, 26.04], [-8.01, -9.49, 26.98], [-2.66, -6.99, 27.94], [-9.88, -9.62, 28.65], [-6.06, -6.02, 30.68], [-7.21, -7.77, 30.73], [-7.3, -2.83, 49.34], [-5.87, -3.8, 49.27], [-6.79, -1.2, 49.3], [-4.48, -2.69, 49.27], [-5.01, -1.13, 49.24], [-2.31, -1.14, 49.16], [-0.47, -0.1, 48.75], [-1.48, -3.52, 48.71], [-3.15, -3.3, 48.56], [-7.91, -9.97, 48.54], [-5.91, -2.36, 48.35], [-0.51, -0.19, 47.22], [-6.87, -9.53, 47.2], [-2.09, -2.83, 47.2], [-8.56, -9.29, 47.05], [-5.94, -2.44, 46.85], [-4.08, -1.59, 46.5], [-5.58, -10.03, 46.32], [-1.41, -1.5, 46.35], [-6.0, -3.79, 46.24], [-6.81, -1.4, 46.24], [-9.9, -9.86, 46.21], [-2.01, -0.81, 44.84], [-7.72, -1.76, 44.78], [-5.12, -9.25, 44.78], [-6.34, -0.61, 44.73], [-3.35, -9.15, 44.72], [-2.45, -3.92, 44.62], [-7.78, -3.12, 44.11], [-3.35, -1.4, 44.01], [-5.04, -1.1, 43.86], [-4.46, -2.73, 43.88], [-0.65, -0.27, 43.82], [-7.79, -3.16, 42.59], [-3.4, -2.34, 42.55], [-3.97, -0.71, 42.54], [-5.08, -2.04, 42.39], [-0.65, -0.31, 42.3], [-9.58, -9.7, 41.79], [-2.09, -2.83, 41.68], [-6.88, -9.57, 41.69], [-0.72, -1.67, 41.63], [-5.11, -9.47, 41.63], [-6.42, -2.62, 41.57], [-2.12, -3.76, 40.2], [-6.03, -9.82, 40.13], [-1.64, -2.02, 40.13], [-6.45, -3.56, 40.09], [-7.05, -1.91, 40.07], [-4.35, -1.78, 39.98], [-2.51, -0.98, 39.47], [-8.85, -9.45, 39.37], [-3.35, -9.15, 39.22], [-6.36, -0.59, 39.23], [-7.94, -3.23, 39.17], [-2.51, -1.02, 37.95], [-5.31, -0.2, 37.91], [-4.08, -3.66, 37.89], [-10.58, -10.09, 37.75], [-7.94, -3.26, 37.65], [-6.09, -2.47, 37.14], [-4.0, -0.69, 37.03], [-3.4, -2.34, 37.05], [-6.22, -9.72, 36.99], [-1.63, -2.23, 36.99], [-1.15, -0.48, 36.93], [-4.02, -1.62, 35.55], [-2.54, -2.59, 35.47], [-7.11, -10.08, 35.51], [-1.16, -1.44, 35.44], [-5.34, -9.98, 35.44], [-9.81, -9.85, 35.36], [-2.59, -3.94, 34.77], [-5.35, -2.17, 34.72], [-7.03, -1.92, 34.56], [-6.42, -3.53, 34.59], [-2.64, -1.09, 34.54], [-2.59, -4.05, 33.22], [-5.35, -3.08, 33.25], [-5.98, -1.51, 33.22], [-7.05, -2.86, 33.09], [-2.68, -1.16, 32.99], [-0.79, -0.17, 32.68], [-4.12, -3.64, 32.29], [-5.37, -0.13, 32.43], [-2.71, -2.53, 32.5], [-3.5, -0.07, 32.37], [-8.34, -3.51, 32.23], [-5.5, -7.93, 49.34], [-4.07, -8.9, 49.27], [-5.0, -6.3, 49.3], [-9.86, -7.78, 49.27], [-3.21, -6.23, 49.24], [-7.7, -6.24, 49.16], [-5.85, -5.19, 48.75], [-6.87, -8.62, 48.71], [-8.54, -8.4, 48.56], [-2.52, -4.88, 48.54], [-4.11, -7.45, 48.35], [-5.9, -5.28, 47.22], [-8.67, -4.43, 47.2], [-7.48, -7.93, 47.2], [-3.17, -4.19, 47.05], [-4.14, -7.53, 46.85], [-9.47, -6.69, 46.5], [-7.38, -4.94, 46.32], [-6.79, -6.6, 46.35], [-4.2, -8.89, 46.24], [-5.01, -6.5, 46.24], [-4.51, -4.76, 46.21], [-7.4, -5.9, 44.84], [-5.92, -6.86, 44.78], [-6.92, -4.16, 44.78], [-4.55, -5.7, 44.73], [-5.15, -4.05, 44.72], [-7.83, -9.02, 44.62], [-5.99, -8.22, 44.11], [-8.74, -6.49, 44.01], [-3.24, -6.19, 43.86], [-9.85, -7.82, 43.88], [-6.03, -5.37, 43.82], [-6.0, -8.25, 42.59], [-8.79, -7.44, 42.55], [-2.18, -5.8, 42.54], [-3.29, -7.13, 42.39], [-6.04, -5.4, 42.3], [-4.19, -4.6, 41.79], [-7.48, -7.92, 41.68], [-8.68, -4.48, 41.69], [-6.11, -6.76, 41.63], [-6.91, -4.37, 41.63], [-4.63, -7.72, 41.57], [-7.51, -8.86, 40.2], [-7.83, -4.72, 40.13], [-7.03, -7.11, 40.13], [-4.66, -8.66, 40.09], [-5.26, -7.01, 40.07], [-2.56, -6.88, 39.98], [-7.89, -6.08, 39.47], [-3.46, -4.35, 39.37], [-5.14, -4.05, 39.22], [-4.57, -5.68, 39.23], [-6.14, -8.32, 39.17], [-7.9, -6.11, 37.95], [-3.51, -5.3, 37.91], [-9.47, -8.76, 37.89], [-5.19, -4.99, 37.75], [-6.15, -8.36, 37.65], [-4.3, -7.56, 37.14], [-2.2, -5.78, 37.03], [-8.79, -7.43, 37.05], [-8.01, -4.62, 36.99], [-7.02, -7.33, 36.99], [-6.53, -5.58, 36.93], [-9.41, -6.72, 35.58], [-7.93, -7.69, 35.51], [-8.92, -4.98, 35.48], [-6.56, -6.53, 35.47], [-7.14, -4.87, 35.43], [-4.41, -4.75, 35.39], [-7.96, -9.05, 34.85], [-3.57, -7.29, 34.81], [-5.24, -7.03, 34.65], [-4.66, -8.65, 34.64], [-8.04, -6.21, 34.57], [-7.97, -9.11, 33.34], [-3.59, -8.18, 33.34], [-4.2, -6.59, 33.36], [-5.26, -7.95, 33.18], [-8.09, -6.3, 33.08], [-6.24, -5.27, 32.91], [-9.49, -8.75, 32.56], [-3.56, -5.31, 32.49], [-8.19, -7.65, 32.49], [-8.87, -5.25, 32.38], [-6.57, -8.59, 32.39]], "relaxed_positions_A": [[-6.28, -0.16, 6.66], [-6.29, -3.18, 6.67], [-4.49, -4.22, 8.22], [-4.49, -1.67, 9.12], [-6.29, -4.22, 10.06], [-6.28, -1.67, 10.96], [-4.49, -2.72, 12.51], [-4.49, -0.64, 12.52], [-6.28, -4.07, 15.57], [-6.28, -2.0, 15.58], [-4.49, -3.04, 17.13], [-4.49, -0.49, 18.03], [-6.28, -3.04, 18.98], [-6.28, -0.49, 19.88], [-4.49, -1.54, 21.43], [-4.49, -4.56, 21.44], [-6.28, -2.89, 24.48], [-6.28, -0.82, 24.5], [-4.49, -1.86, 26.04], [-4.52, -4.42, 26.98], [-6.26, -1.89, 27.9], [-6.3, -4.41, 28.83], [-4.49, -0.39, 30.58], [-4.5, -3.45, 30.35], [-2.69, -0.16, 6.66], [-2.7, -3.18, 6.67], [-8.08, -4.22, 8.22], [-0.9, -1.67, 9.12], [-2.69, -4.22, 10.06], [-2.69, -1.67, 10.96], [-8.08, -2.72, 12.51], [-0.9, -0.64, 12.52], [-2.69, -4.07, 15.57], [-2.69, -2.0, 15.58], [-8.08, -3.04, 17.13], [-0.9, -0.49, 18.03], [-2.69, -3.04, 18.98], [-2.69, -0.49, 19.88], [-0.9, -1.54, 21.43], [-8.08, -4.56, 21.44], [-2.69, -2.89, 24.48], [-2.69, -0.82, 24.5], [-0.9, -1.86, 26.04], [-8.1, -4.42, 26.98], [-2.72, -1.85, 27.91], [-2.73, -4.4, 28.83], [-0.83, -0.53, 30.25], [-8.2, -3.24, 30.31], [-6.28, -5.25, 6.66], [-6.29, -8.27, 6.67], [-4.49, -9.31, 8.22], [-4.49, -6.77, 9.12], [-6.29, -9.32, 10.06], [-6.28, -6.77, 10.96], [-4.49, -7.81, 12.51], [-4.49, -5.74, 12.52], [-6.28, -9.17, 15.57], [-6.28, -7.09, 15.58], [-4.49, -8.14, 17.13], [-4.49, -5.59, 18.03], [-6.28, -8.14, 18.98], [-6.28, -5.59, 19.88], [-4.49, -6.63, 21.43], [-4.49, -9.66, 21.44], [-6.28, -7.99, 24.48], [-6.28, -5.92, 24.5], [-4.49, -6.96, 26.04], [-4.52, -9.53, 26.93], [-6.27, -6.98, 27.86], [-6.22, -9.51, 28.89], [-2.67, -5.91, 30.9], [-4.2, -8.55, 30.23], [-2.69, -5.25, 6.66], [-9.88, -8.27, 6.67], [-8.08, -9.31, 8.22], [-8.08, -6.77, 9.12], [-9.88, -9.32, 10.06], [-2.69, -6.77, 10.96], [-8.08, -7.81, 12.51], [-8.08, -5.74, 12.52], [-9.87, -9.17, 15.57], [-2.69, -7.09, 15.58], [-8.08, -8.14, 17.13], [-8.08, -5.59, 18.03], [-9.87, -8.14, 18.98], [-2.69, -5.59, 19.88], [-8.08, -6.63, 21.43], [-8.08, -9.66, 21.44], [-9.87, -7.99, 24.48], [-2.69, -5.92, 24.5], [-8.08, -6.96, 26.04], [-8.0, -9.5, 26.98], [-2.66, -6.99, 27.93], [-9.88, -9.64, 28.65], [-6.02, -6.02, 30.67], [-7.21, -7.75, 30.73], [-7.32, -2.81, 49.37], [-5.9, -3.78, 49.29], [-6.82, -1.18, 49.32], [-4.5, -2.67, 49.3], [-5.04, -1.11, 49.26], [-2.34, -1.12, 49.19], [-0.49, -0.07, 48.78], [-1.51, -3.5, 48.74], [-3.18, -3.28, 48.58], [-7.94, -9.95, 48.57], [-5.93, -2.34, 48.37], [-0.53, -0.16, 47.25], [-6.9, -9.51, 47.23], [-2.11, -2.81, 47.23], [-8.59, -9.27, 47.08], [-5.96, -2.41, 46.87], [-4.11, -1.57, 46.53], [-5.61, -10.01, 46.34], [-1.43, -1.48, 46.37], [-6.02, -3.77, 46.26], [-6.84, -1.38, 46.27], [-9.92, -9.84, 46.23], [-2.04, -0.79, 44.86], [-7.74, -1.74, 44.8], [-5.15, -9.23, 44.8], [-6.37, -0.58, 44.76], [-3.38, -9.13, 44.74], [-2.47, -3.9, 44.65], [-7.81, -3.1, 44.14], [-3.38, -1.38, 44.04], [-5.06, -1.07, 43.88], [-4.49, -2.71, 43.9], [-0.67, -0.25, 43.84], [-7.82, -3.14, 42.62], [-3.43, -2.32, 42.58], [-4.0, -0.69, 42.56], [-5.11, -2.01, 42.42], [-0.68, -0.29, 42.32], [-9.6, -9.68, 41.81], [-2.12, -2.8, 41.7], [-6.91, -9.55, 41.72], [-0.75, -1.64, 41.66], [-5.14, -9.44, 41.66], [-6.45, -2.6, 41.59], [-2.15, -3.74, 40.22], [-6.06, -9.79, 40.16], [-1.66, -2.0, 40.16], [-6.48, -3.54, 40.11], [-7.08, -1.89, 40.1], [-4.38, -1.76, 40.0], [-2.53, -0.96, 39.49], [-8.87, -9.43, 39.39], [-3.37, -9.13, 39.24], [-6.39, -0.57, 39.26], [-7.96, -3.2, 39.2], [-2.54, -1.0, 37.97], [-5.33, -0.18, 37.93], [-4.11, -3.64, 37.92], [-10.6, -10.07, 37.77], [-7.97, -3.24, 37.68], [-6.12, -2.44, 37.17], [-4.02, -0.66, 37.06], [-3.43, -2.31, 37.07], [-6.24, -9.7, 37.01], [-1.66, -2.21, 37.01], [-1.17, -0.46, 36.95], [-4.04, -1.59, 35.57], [-2.58, -2.58, 35.49], [-7.15, -10.07, 35.52], [-1.2, -1.44, 35.47], [-5.38, -9.97, 35.46], [-9.86, -9.86, 35.37], [-2.63, -3.93, 34.77], [-5.37, -2.17, 34.75], [-7.07, -1.92, 34.58], [-6.45, -3.54, 34.61], [-2.66, -1.07, 34.56], [-2.64, -4.05, 33.22], [-5.38, -3.07, 33.26], [-6.01, -1.51, 33.25], [-7.1, -2.87, 33.13], [-2.68, -1.13, 32.98], [-0.78, -0.16, 32.71], [-4.15, -3.64, 32.29], [-5.41, -0.12, 32.46], [-2.69, -2.5, 32.52], [-3.56, -0.08, 32.37], [-8.38, -3.5, 32.24], [-5.53, -7.91, 49.37], [-4.1, -8.88, 49.29], [-5.02, -6.28, 49.32], [-9.89, -7.76, 49.3], [-3.24, -6.2, 49.26], [-7.72, -6.22, 49.19], [-5.88, -5.17, 48.78], [-6.89, -8.59, 48.74], [-8.56, -8.38, 48.58], [-2.55, -4.85, 48.57], [-4.14, -7.43, 48.37], [-5.92, -5.26, 47.25], [-8.69, -4.41, 47.23], [-7.5, -7.9, 47.23], [-3.2, -4.17, 47.08], [-4.17, -7.51, 46.87], [-9.49, -6.67, 46.53], [-7.4, -4.92, 46.34], [-6.82, -6.57, 46.37], [-4.23, -8.87, 46.26], [-5.04, -6.48, 46.27], [-4.54, -4.74, 46.23], [-7.43, -5.88, 44.86], [-5.95, -6.84, 44.8], [-6.94, -4.14, 44.8], [-4.57, -5.68, 44.76], [-5.17, -4.03, 44.74], [-7.86, -8.99, 44.65], [-6.01, -8.2, 44.14], [-8.76, -6.47, 44.04], [-3.27, -6.17, 43.88], [-9.87, -7.8, 43.9], [-6.06, -5.34, 43.84], [-6.02, -8.23, 42.62], [-8.81, -7.41, 42.58], [-2.2, -5.78, 42.56], [-3.31, -7.11, 42.42], [-6.07, -5.38, 42.32], [-4.22, -4.58, 41.81], [-7.51, -7.9, 41.7], [-8.7, -4.45, 41.72], [-6.13, -6.74, 41.66], [-6.93, -4.35, 41.66], [-4.65, -7.7, 41.59], [-7.54, -8.84, 40.22], [-7.85, -4.7, 40.16], [-7.05, -7.09, 40.16], [-4.68, -8.64, 40.11], [-5.28, -6.99, 40.1], [-2.58, -6.85, 40.0], [-7.92, -6.06, 39.49], [-3.49, -4.33, 39.39], [-5.17, -4.03, 39.24], [-4.59, -5.66, 39.26], [-6.17, -8.3, 39.2], [-7.93, -6.09, 37.97], [-3.54, -5.27, 37.93], [-9.49, -8.74, 37.92], [-5.22, -4.97, 37.77], [-6.17, -8.34, 37.68], [-4.32, -7.54, 37.17], [-2.23, -5.76, 37.06], [-8.81, -7.41, 37.07], [-8.04, -4.6, 37.01], [-7.04, -7.3, 37.01], [-6.56, -5.56, 36.95], [-9.44, -6.69, 35.6], [-7.97, -7.68, 35.53], [-8.96, -4.96, 35.49], [-6.6, -6.53, 35.5], [-7.18, -4.87, 35.45], [-4.45, -4.78, 35.4], [-8.01, -9.04, 34.85], [-3.6, -7.28, 34.83], [-5.29, -7.03, 34.65], [-4.68, -8.64, 34.66], [-8.07, -6.19, 34.58], [-8.0, -9.09, 33.34], [-3.6, -8.16, 33.35], [-4.23, -6.58, 33.36], [-5.3, -7.97, 33.19], [-8.08, -6.26, 33.08], [-6.25, -5.26, 32.91], [-9.51, -8.73, 32.51], [-3.59, -5.3, 32.47], [-8.2, -7.62, 32.49], [-8.89, -5.23, 32.39], [-6.62, -8.59, 32.38]], "largest_force_eV_per_A": 0.052}, "notes_on_the_results": {"warnings": ["Alone, the slab of MgB₉N carries a field, by which its bare levels were moved 0.17 eV.", "Alone, the slab of MgB₉N has states deep in its gap, as a face that isn't fully reconstructed does. Its bare levels, the dipole and the work may therefore be far from a real surface's, and so may the line-up where the crystals hardly bond.", "The joined cell has next to no gap in r²SCAN, so the offsets depend on how the states there are filled.", "The joined cell has rearranged, moving an atom of S in HfS₃ by 2.2 Å, and another search could end elsewhere.", "The crystals have begun to react or mix, and the values include that. These atoms have lost at least half of their shortest bonds to their own crystal, and are bonded to the other: 4 S of HfS₃ (from S to B)."]}, "run_times": ["structure search with the learned potential PET-MAD and D3 (272 atoms): 1,191 s on 16 vCPUs (AMD EPYC).", "r²SCAN+rVV10 potentials and edges of a bulk crystal in our DFT code, 2 runs (8 to 22 atoms): 4 to 7 s each on 16 vCPUs (AMD EPYC, Intel Xeon).", "HSE06 band edges of a bulk crystal in our DFT code, 2 runs (8 to 22 atoms): 10 to 13 s each on 16 vCPUs (Intel Xeon).", "r²SCAN+rVV10 relaxation of a slab in our DFT code, 5 runs (96 to 272 atoms): 179 to 2,866 s each on 16 vCPUs (Intel Xeon).", "r²SCAN+rVV10 single point of a slab in our DFT code, 5 runs (96 to 272 atoms): 52 to 619 s each on 16 vCPUs (Intel Xeon)."]}